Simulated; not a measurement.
{"formula": "Ag3RhF6", "space_group": "P2_1/c", "property": "orbital make-up of the electronic states", "method": {"name": "r²SCAN, with Löwdin's projections of the states", "program": "our DFT code", "known_error": "In our tests on 61 crystals, our DFT code and VASP agreed within 0.05 eV on a centre and 1 point on a share nine times in ten, but another choice of orbitals often changes a share by 10 to 60% of itself, and typically moves a centre by 0.1 eV, or by 0.3 for an early metal's d and 0.7 for a metal's p."}, "notes": ["Our DFT code projects the states on free atoms' orbitals, made orthogonal by Löwdin's method, and our own script averages over energy, so counts and shares are approximate.", "A shell's centre is the mean energy of the middle 80% of its filled states, over all its element's atoms, and its marks are the means around their 10% and 90% points. Its count includes its share of the bonds, so a formally empty shell has one too.", "What a shell has below the lowest energy that is counted, as in the 2s bands of N, O and F, is left out, so its count can be short.", "Energies are from the valence-band top, and states are counted down to −12 eV. A shell may have gaps between its marks, so its centre is a mean and needn't be a level. Weight in a distant band can pull a mark far out, and the centre too.", "The shares of the highest filled and the lowest empty state are means over any states that are degenerate with them. Those within 0.3 eV can differ, since a flatter band nearby can outweigh that state.", "The remaining notes are on the crystal's structure and ground state.", "r²SCAN puts Cu's and Ag's filled d levels too high, so such a compound's gap is typically 1 to 2 eV too narrow, and can close."], "caution": "Some of these results are doubtful; see the notes after them.", "structure": {"cell": {"a": 5.704, "b": 6.183, "c": 9.381, "beta": 121.79}, "sites": [["Ag", "2a", 0, 0, 0], ["Ag", "4e", 0.2074, 0.0722, 0.7479], ["Rh", "2d", 0.5, 0, 0.5], ["F", "4e", 0.1669, 0.1651, 0.4521], ["F", "4e", 0.2652, 0.7359, 0.4212], ["F", "4e", 0.4072, 0.0644, 0.2683]], "relaxed_in": "r²SCAN", "starting_structure": "a guess, made by putting other elements into another crystal's structure, and relaxing or resizing it with learned potentials"}, "values": {"filled_shells": {"Ag 4d": {"electrons_per_atom": 9.9, "centre_eV": -1.42, "lower_mark_eV": -3.1, "upper_mark_eV": -0.9}, "Rh 4d": {"electrons_per_atom": 7.1, "centre_eV": -1.94, "lower_mark_eV": -6.3, "upper_mark_eV": -0.1}, "F 2p": {"electrons_per_atom": 5.6, "centre_eV": -4.74, "lower_mark_eV": -6.2, "upper_mark_eV": -2.2}}, "shares_within_0.3_eV_of_the_valence_band_top_percent": {"Rh 4d": 60, "F 2p": 24, "Ag 4d": 14, "the rest": 2}, "shares_within_0.3_eV_of_the_conduction_band_bottom_percent": {"F 2p": 4, "Ag 4d": 1, "Rh 4d": 1, "the rest": 94}, "shares_of_the_highest_filled_state_percent": {"Rh 4d": 53, "F 2p": 27, "Ag 4d": 19, "the rest": 1}, "shares_of_the_lowest_empty_state_percent": {"F 2p": 2, "Ag 4d": 2, "the rest": 96}}, "ground_state": {"method": "r²SCAN", "program": "our DFT code", "energy_above_hull_meV_per_atom": 0, "magnetic_order": "none"}, "notes_on_the_results": {"notes": ["The rest of the states lies in shells that aren't named, such as most elements' outer s, or in no orbital, as between the atoms. At the conduction-band bottom it is so large that the named shells are a poor description. Most metals' empty p shells aren't projected on, so their neighbours' counts and shares take in part of that weight."]}, "run_times": {"this_property": ["Our DFT code, r²SCAN single point with density of states (20 atoms, 80 k-points, 630-point k-mesh for the density of states): 42 s on 16 vCPUs (AMD EPYC)."]}}